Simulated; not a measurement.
{"series": "On fluorides and fluorinated surfaces, a metal atom takes 1 en", "what_changes": "the surface", "about": "These values are gathered from the members' own records, and the series may have further members that aren't given here. A pair of members is compared in the methods that have both. The methods disagree on it if two put it in opposite orders, each by more than any stated margin, and it's otherwise too close to tell if one is within that margin. Signs are counted likewise. A percentage is null where the mean size is within the margin. Agreement between methods doesn't show that they're right.", "quantities": [{"quantity": "the energy to take up the last ligand, in eV", "methods_and_checks": ["A model of a step in thermal atomic layer etching. Materials and reagents are varied systematically, so this pair needn't be a known or workable etch. Each value is the energy of its equation's right side less the left, so a large positive one is a very unfavourable step. What isn't in square brackets is a gas. Each gas is the one written molecule, though some would condense or form dimers, as those of Al and Ga do strongly. Plane-wave PAW DFT, with no zero-point terms. Learned potentials proposed the structures, r²SCAN+rVV10 converged them, and any other method is a single point on those. RPBE has no dispersion term, so can put a state that dispersion binds, as it does a large adsorbed molecule, far too high. This sort of step hasn't been checked against measurements on surfaces. With two or more ligands on the atom, one search alone can miss a far lower form. "], "members": [{"member": "GaF₃(01-12) at its fivefold site", "note": "[surface] + en → [Ga with 1 en]. With 1 en, 1 of the surface's own F has gone to a new site, and that state's energy includes this, on which the methods can differ much. en is ethylenediamine.", "r²SCAN+rVV10": -4.13, "HSE06-D3(BJ)": -3.85, "rev-vdW-DF2": -3.71, "RPBE": -2.24, "ωB97M-V": -4.02}, {"member": "HfF₄(100)", "note": "[surface] + en → [Hf with 1 en]. en is ethylenediamine.", "r²SCAN+rVV10": -2.99, "HSE06-D3(BJ)": -2.79, "rev-vdW-DF2": -2.61, "RPBE": -1.26, "ωB97M-V": -2.98}, {"member": "InF₃(01-12)", "note": "[surface] + en → [In with 1 en]. With 1 en, 1 of the surface's own F has gone to a new site, and that state's energy includes this, on which the methods can differ much. en is ethylenediamine.", "r²SCAN+rVV10": -2.52, "HSE06-D3(BJ)": -2.46, "rev-vdW-DF2": -2.43, "RPBE": -1.28, "ωB97M-V": -2.4}, {"member": "LaF₃(0001)", "note": "[surface] + en → [La with 1 en]. en is ethylenediamine.", "r²SCAN+rVV10": -1.64, "HSE06-D3(BJ)": -1.63, "rev-vdW-DF2": -1.47, "RPBE": -0.48, "ωB97M-V": -1.65}, {"member": "LiF(100)", "note": "[surface] + en → [Li with 1 en]. en is ethylenediamine.", "r²SCAN+rVV10": -0.75, "HSE06-D3(BJ)": -0.83, "rev-vdW-DF2": -0.61, "RPBE": 0.0, "ωB97M-V": -0.72}, {"member": "MgF₂(110)", "note": "[surface] + en → [Mg with 1 en]. en is ethylenediamine.", "r²SCAN+rVV10": -2.66, "HSE06-D3(BJ)": -2.61, "rev-vdW-DF2": -2.42, "RPBE": -1.45, "ωB97M-V": -2.62}, {"member": "ScF₃(100) at its fivefold site", "note": "[surface] + en → [Sc with 1 en]. en is ethylenediamine. Its own record lists a doubt.", "r²SCAN+rVV10": -2.58, "HSE06-D3(BJ)": -2.45, "rev-vdW-DF2": -2.26, "RPBE": -1.14, "ωB97M-V": -2.55}, {"member": "SnF₄(001)", "note": "[surface] + en → [Sn with 1 en]. en is ethylenediamine.", "r²SCAN+rVV10": -2.69, "HSE06-D3(BJ)": -2.37, "rev-vdW-DF2": -2.73, "RPBE": -1.71, "ωB97M-V": -2.59}, {"member": "SrF₂(111)", "note": "[surface] + en → [Sr with 1 en]. en is ethylenediamine.", "r²SCAN+rVV10": -0.92, "HSE06-D3(BJ)": -0.96, "rev-vdW-DF2": -0.8, "RPBE": -0.16, "ωB97M-V": -0.89}, {"member": "ZnF₂(110)", "note": "[surface] + en → [Zn with 1 en]. en is ethylenediamine.", "r²SCAN+rVV10": -3.09, "HSE06-D3(BJ)": -2.87, "rev-vdW-DF2": -2.78, "RPBE": -1.56, "ωB97M-V": -2.96}, {"member": "fluorinated bixbyite In₂O₃(111), with 3.4 F per nm²", "note": "[surface] + en → [In with 1 en]. en is ethylenediamine.", "r²SCAN+rVV10": -1.65, "HSE06-D3(BJ)": -1.61, "rev-vdW-DF2": -1.35, "RPBE": -0.16, "ωB97M-V": -1.65}, {"member": "fluorinated monoclinic HfO₂(-111), with 18.3 F per nm²", "note": "[surface] + en → [Hf with 1 en]. It starts from a rebuilt surface, 1.19 eV below the prepared one in r²SCAN+rVV10, in which the Hf atom has already come out onto the surface, 6.3 Å from its site, and has 6 F as neighbours. An O and an F have also traded sites 8 Å from that atom, which gives 0.2 eV of that gain. With 1 en, 1 of the surface's own O has changed site. That state's energy includes this, on which the methods can differ much. en is ethylenediamine. The whole face can rebuild to a lower form. Its own record lists a doubt.", "r²SCAN+rVV10": -2.91, "HSE06-D3(BJ)": -2.77, "rev-vdW-DF2": -2.42, "RPBE": -0.75, "ωB97M-V": -2.88}, {"member": "fluorinated wurtzite ZnO(10-10), with 11.9 F per nm²", "note": "[surface] + en → [Zn with 1 en]. With 1 en, 1 of the surface's own O has changed site. That state's energy includes this, on which the methods can differ much. With 1 en, the Zn atom has moved 4.8 Å from its site, and is already partly removed. en is ethylenediamine. The whole face can rebuild to a lower form.", "r²SCAN+rVV10": -2.84, "HSE06-D3(BJ)": -2.46, "rev-vdW-DF2": -2.34, "RPBE": -1.0, "ωB97M-V": -2.75}, {"member": "fluorinated α-Al₂O₃(0001), with 10.2 F per nm²", "note": "[surface] + en → [Al with 1 en]. It starts from a rebuilt surface, 0.97 eV below the prepared one in r²SCAN+rVV10, in which the Al atom has moved 5.5 Å and has 3 F and 3 O as neighbours. With 1 en, 1 of the surface's own F has gone to a new site, and that state's energy includes this, on which the methods can differ much. en is ethylenediamine. By a learned potential, the surface with 1 en on its Al atom is metastable by about 0.7 eV. Its own record lists a doubt.", "r²SCAN+rVV10": -3.19, "HSE06-D3(BJ)": -3.17, "rev-vdW-DF2": -2.95, "RPBE": -1.88, "ωB97M-V": -3.15}, {"member": "fluorinated α-Al₂O₃(0001), with 15.3 F per nm²", "note": "[surface] + en → [Al with 1 en]. With 1 en, the Al atom has moved 1.6 Å from its site, and is already partly removed. en is ethylenediamine. Its own record lists a doubt.", "r²SCAN+rVV10": -0.61, "HSE06-D3(BJ)": -0.52, "rev-vdW-DF2": -0.64, "RPBE": 0.02, "ωB97M-V": -0.68}, {"member": "fluorinated β-Ga₂O₃(010), with 11.6 F per nm²", "note": "[surface] + en → [Ga with 1 en]. en is ethylenediamine. The whole face can rebuild to a lower form.", "r²SCAN+rVV10": -3.42, "HSE06-D3(BJ)": -3.22, "rev-vdW-DF2": -3.06, "RPBE": -1.74, "ωB97M-V": -3.35}, {"member": "α-AlF₃(01-12) at its fivefold site", "note": "[surface] + en → [Al with 1 en]. With 1 en, 1 of the surface's own F has gone to a new site, and that state's energy includes this, on which the methods can differ much. en is ethylenediamine.", "r²SCAN+rVV10": -4.0, "HSE06-D3(BJ)": -3.79, "rev-vdW-DF2": -3.64, "RPBE": -2.26, "ωB97M-V": -3.91}, {"member": "α-AlF₃(01-12) at its sixfold site", "note": "[surface] + en → [Al with 1 en]. With 1 en, 1 of the surface's own F has gone to a new site, and that state's energy includes this, on which the methods can differ much. en is ethylenediamine.", "r²SCAN+rVV10": -4.0, "HSE06-D3(BJ)": -3.79, "rev-vdW-DF2": -3.64, "RPBE": -2.27, "ωB97M-V": -3.91}, {"member": "α-AlF₃(01-12) with one added AlF₃ unit", "note": "[surface] + en → [Al with 1 en]. en is ethylenediamine.", "r²SCAN+rVV10": -3.01, "HSE06-D3(BJ)": -2.95, "rev-vdW-DF2": -2.92, "RPBE": -2.19, "ωB97M-V": -2.96}, {"member": "β-ZrF₄(100)", "note": "[surface] + en → [Zr with 1 en]. en is ethylenediamine.", "r²SCAN+rVV10": -2.81, "HSE06-D3(BJ)": -2.63, "rev-vdW-DF2": -2.45, "RPBE": -1.1, "ωB97M-V": -2.79}, {"member": "β-ZrF₄(100) with one added ZrF₄ unit", "note": "[surface] + en → [Zr with 1 en]. It starts from a rebuilt surface, 0.06 eV below the prepared one in r²SCAN+rVV10, in which the Zr atom has 6 F as neighbours. HSE06-D3(BJ), rev-vdW-DF2 and above all RPBE put the prepared surface below the rebuilt one, which shifts their values wherever only one side is rebuilt. With 1 en, 1 of the surface's own F has gone to a new site, and that state's energy includes this, on which the methods can differ much. en is ethylenediamine.", "r²SCAN+rVV10": -3.18, "HSE06-D3(BJ)": -3.19, "rev-vdW-DF2": -3.01, "RPBE": -2.24, "ωB97M-V": -3.15}], "agreement": {"margin": 0.03, "all methods but RPBE": {"on_each_member's_sign": {"agree": 21, "disagree": 0}, "on_each_pair's_order": {"agree": 182, "disagree": 11, "too_close_to_tell": 17}}, "all methods": {"on_each_member's_sign": {"agree": 19, "disagree": 0, "too_close_to_tell": 2}, "on_each_pair's_order": {"agree": 167, "disagree": 26, "too_close_to_tell": 17}}, "HSE06-D3(BJ) against r²SCAN+rVV10": {"on_each_member's_sign": {"agree": 21, "disagree": 0}, "on_each_pair's_order": {"agree": 194, "disagree": 4, "too_close_to_tell": 12}, "mean_difference": 0.127, "mean_absolute_difference_as_percent_of_the_mean_size": 5.3, "mean_absolute_difference_in_changes_between_members_as_percent_of_their_mean_size": 12.7}, "rev-vdW-DF2 against r²SCAN+rVV10": {"on_each_member's_sign": {"agree": 21, "disagree": 0}, "on_each_pair's_order": {"agree": 188, "disagree": 8, "too_close_to_tell": 14}, "mean_difference": 0.255, "mean_absolute_difference_as_percent_of_the_mean_size": 9.9, "mean_absolute_difference_in_changes_between_members_as_percent_of_their_mean_size": 16.0}, "ωB97M-V against r²SCAN+rVV10": {"on_each_member's_sign": {"agree": 21, "disagree": 0}, "on_each_pair's_order": {"agree": 202, "disagree": 0, "too_close_to_tell": 8}, "mean_difference": 0.049, "mean_absolute_difference_as_percent_of_the_mean_size": 2.1, "mean_absolute_difference_in_changes_between_members_as_percent_of_their_mean_size": 4.9}, "RPBE against r²SCAN+rVV10": {"on_each_member's_sign": {"agree": 19, "disagree": 0, "too_close_to_tell": 2}, "on_each_pair's_order": {"agree": 172, "disagree": 23, "too_close_to_tell": 15}, "mean_difference": 1.37, "mean_absolute_difference_as_percent_of_the_mean_size": 51.7, "mean_absolute_difference_in_changes_between_members_as_percent_of_their_mean_size": 45.4}}}, {"quantity": "the energy for the atom to leave with its ligands, in eV", "methods_and_checks": ["A model of a step in thermal atomic layer etching. Materials and reagents are varied systematically, so this pair needn't be a known or workable etch. Each value is the energy of its equation's right side less the left, so a large positive one is a very unfavourable step. What isn't in square brackets is a gas. Each gas is the one written molecule, though some would condense or form dimers, as those of Al and Ga do strongly. Plane-wave PAW DFT, with no zero-point terms. Learned potentials proposed the structures, r²SCAN+rVV10 converged them, and any other method is a single point on those. RPBE has no dispersion term, so can put a state that dispersion binds, as it does a large adsorbed molecule, far too high. This sort of step hasn't been checked against measurements on surfaces. With two or more ligands on the atom, one search alone can miss a far lower form. "], "members": [{"member": "GaF₃(01-12) at its fivefold site", "note": "[Ga with 1 en] → [vacancy] + GaF₃(en). With 1 en, 1 of the surface's own F has gone to a new site, and that state's energy includes this, on which the methods can differ much. In r²SCAN+rVV10 the vacancy can heal by 1.1 eV.", "r²SCAN+rVV10": 6.72, "HSE06-D3(BJ)": 6.07, "rev-vdW-DF2": 5.54, "RPBE": 3.09, "ωB97M-V": 6.51}, {"member": "HfF₄(100)", "note": "[Hf with 1 en] → [vacancy] + HfF₄(en).", "r²SCAN+rVV10": 4.61, "HSE06-D3(BJ)": 4.15, "rev-vdW-DF2": 3.51, "RPBE": 0.86, "ωB97M-V": 4.64}, {"member": "InF₃(01-12)", "note": "[In with 1 en] → [vacancy] + InF₃(en). With 1 en, 1 of the surface's own F has gone to a new site, and that state's energy includes this, on which the methods can differ much.", "r²SCAN+rVV10": 5.08, "HSE06-D3(BJ)": 4.73, "rev-vdW-DF2": 4.25, "RPBE": 2.22, "ωB97M-V": 4.86}, {"member": "LaF₃(0001)", "note": "[La with 1 en] → [vacancy] + LaF₃(en).", "r²SCAN+rVV10": 6.36, "HSE06-D3(BJ)": 5.93, "rev-vdW-DF2": 5.31, "RPBE": 2.4, "ωB97M-V": 6.52}, {"member": "LiF(100)", "note": "[Li with 1 en] → [vacancy] + LiF(en).", "r²SCAN+rVV10": 3.53, "HSE06-D3(BJ)": 3.68, "rev-vdW-DF2": 3.11, "RPBE": 2.14, "ωB97M-V": 3.43}, {"member": "MgF₂(110)", "note": "[Mg with 1 en] → [vacancy] + MgF₂(en). In r²SCAN+rVV10 the vacancy can heal by 1.0 eV.", "r²SCAN+rVV10": 6.71, "HSE06-D3(BJ)": 6.48, "rev-vdW-DF2": 5.89, "RPBE": 4.17, "ωB97M-V": 6.5}, {"member": "ScF₃(100) at its fivefold site", "note": "[Sc with 1 en] → [vacancy] + ScF₃(en). In r²SCAN+rVV10 the vacancy can heal by 0.5 eV. Its own record lists a doubt.", "r²SCAN+rVV10": 5.42, "HSE06-D3(BJ)": 5.86, "rev-vdW-DF2": 5.01, "RPBE": 4.12, "ωB97M-V": 5.47}, {"member": "SnF₄(001)", "note": "[Sn with 1 en] → [vacancy] + SnF₄(en).", "r²SCAN+rVV10": 4.77, "HSE06-D3(BJ)": 4.15, "rev-vdW-DF2": 3.83, "RPBE": 1.61, "ωB97M-V": 4.53}, {"member": "SrF₂(111)", "note": "[Sr with 1 en] → [vacancy] + SrF₂(en).", "r²SCAN+rVV10": 6.27, "HSE06-D3(BJ)": 6.19, "rev-vdW-DF2": 5.67, "RPBE": 4.16, "ωB97M-V": 6.29}, {"member": "ZnF₂(110)", "note": "[Zn with 1 en] → [vacancy] + ZnF₂(en). In r²SCAN+rVV10 the vacancy can heal by 0.7 eV.", "r²SCAN+rVV10": 5.4, "HSE06-D3(BJ)": 4.86, "rev-vdW-DF2": 4.41, "RPBE": 2.32, "ωB97M-V": 5.17}, {"member": "fluorinated bixbyite In₂O₃(111), with 3.4 F per nm²", "note": "[In with 1 en] → [vacancy] + InF₃(en).", "r²SCAN+rVV10": 6.0, "HSE06-D3(BJ)": 5.64, "rev-vdW-DF2": 4.86, "RPBE": 2.48, "ωB97M-V": 6.12}, {"member": "fluorinated monoclinic HfO₂(-111), with 18.3 F per nm²", "note": "[Hf with 1 en] → [vacancy] + HfF₄(en). It starts from a rebuilt surface, 1.19 eV below the prepared one in r²SCAN+rVV10, in which the Hf atom has already come out onto the surface, 6.3 Å from its site, and has 6 F as neighbours. An O and an F have also traded sites 8 Å from that atom, which gives 0.2 eV of that gain. With 1 en, 1 of the surface's own O has changed site. That state's energy includes this, on which the methods can differ much. The whole face can rebuild to a lower form. Its own record lists a doubt.", "r²SCAN+rVV10": 3.66, "HSE06-D3(BJ)": 3.49, "rev-vdW-DF2": 2.82, "RPBE": 0.58, "ωB97M-V": 3.71}, {"member": "fluorinated wurtzite ZnO(10-10), with 11.9 F per nm²", "note": "[Zn with 1 en] → [vacancy] + ZnF₂(en). With 1 en, 1 of the surface's own O has changed site. That state's energy includes this, on which the methods can differ much. With 1 en, the Zn atom has moved 4.8 Å from its site, and is already partly removed. Around the vacancy, 1 of the surface's own O has changed site. That state's energy includes this, on which the methods can differ much. The whole face can rebuild to a lower form.", "r²SCAN+rVV10": 3.89, "HSE06-D3(BJ)": 3.46, "rev-vdW-DF2": 3.1, "RPBE": 1.34, "ωB97M-V": 3.79}, {"member": "fluorinated α-Al₂O₃(0001), with 10.2 F per nm²", "note": "[Al with 1 en] → [vacancy] + AlF₃(en). It starts from a rebuilt surface, 0.97 eV below the prepared one in r²SCAN+rVV10, in which the Al atom has moved 5.5 Å and has 3 F and 3 O as neighbours. With 1 en, 1 of the surface's own F has gone to a new site, and that state's energy includes this, on which the methods can differ much. By a learned potential, the surface with 1 en on its Al atom is metastable by about 0.7 eV. Its own record lists a doubt.", "r²SCAN+rVV10": 5.45, "HSE06-D3(BJ)": 5.36, "rev-vdW-DF2": 4.89, "RPBE": 3.2, "ωB97M-V": 5.35}, {"member": "fluorinated α-Al₂O₃(0001), with 15.3 F per nm²", "note": "[Al with 1 en] → [vacancy] + AlF₃(en). With 1 en, the Al atom has moved 1.6 Å from its site, and is already partly removed. Its own record lists a doubt.", "r²SCAN+rVV10": 3.28, "HSE06-D3(BJ)": 3.03, "rev-vdW-DF2": 2.69, "RPBE": 0.9, "ωB97M-V": 3.24}, {"member": "fluorinated β-Ga₂O₃(010), with 11.6 F per nm²", "note": "[Ga with 1 en] → [vacancy] + GaF₃(en). In r²SCAN+rVV10 the vacancy can heal by 1.2 eV. The whole face can rebuild to a lower form.", "r²SCAN+rVV10": 6.22, "HSE06-D3(BJ)": 5.56, "rev-vdW-DF2": 5.14, "RPBE": 2.52, "ωB97M-V": 6.19}, {"member": "α-AlF₃(01-12) at its fivefold site", "note": "[Al with 1 en] → [vacancy] + AlF₃(en). With 1 en, 1 of the surface's own F has gone to a new site, and that state's energy includes this, on which the methods can differ much. In r²SCAN+rVV10 the vacancy can heal by 0.7 eV.", "r²SCAN+rVV10": 7.5, "HSE06-D3(BJ)": 6.93, "rev-vdW-DF2": 6.44, "RPBE": 3.97, "ωB97M-V": 7.27}, {"member": "α-AlF₃(01-12) at its sixfold site", "note": "[Al with 1 en] → [vacancy] + AlF₃(en). With 1 en, 1 of the surface's own F has gone to a new site, and that state's energy includes this, on which the methods can differ much. In r²SCAN+rVV10 the vacancy can heal by 0.8 eV.", "r²SCAN+rVV10": 7.57, "HSE06-D3(BJ)": 7.0, "rev-vdW-DF2": 6.5, "RPBE": 4.05, "ωB97M-V": 7.33}, {"member": "α-AlF₃(01-12) with one added AlF₃ unit", "note": "[Al with 1 en] → [vacancy] + AlF₃(en).", "r²SCAN+rVV10": 4.33, "HSE06-D3(BJ)": 4.05, "rev-vdW-DF2": 3.82, "RPBE": 2.47, "ωB97M-V": 4.18}, {"member": "β-ZrF₄(100)", "note": "[Zr with 1 en] → [vacancy] + ZrF₄(en).", "r²SCAN+rVV10": 4.36, "HSE06-D3(BJ)": 3.97, "rev-vdW-DF2": 3.33, "RPBE": 0.66, "ωB97M-V": 4.37}, {"member": "β-ZrF₄(100) with one added ZrF₄ unit", "note": "[Zr with 1 en] → [vacancy] + ZrF₄(en). It starts from a rebuilt surface, 0.06 eV below the prepared one in r²SCAN+rVV10, in which the Zr atom has 6 F as neighbours. HSE06-D3(BJ), rev-vdW-DF2 and above all RPBE put the prepared surface below the rebuilt one, which shifts their values wherever only one side is rebuilt. With 1 en, 1 of the surface's own F has gone to a new site, and that state's energy includes this, on which the methods can differ much.", "r²SCAN+rVV10": 3.38, "HSE06-D3(BJ)": 2.96, "rev-vdW-DF2": 2.53, "RPBE": 0.28, "ωB97M-V": 3.36}], "agreement": {"margin": 0.03, "all methods but RPBE": {"on_each_member's_sign": {"agree": 21, "disagree": 0}, "on_each_pair's_order": {"agree": 191, "disagree": 11, "too_close_to_tell": 8}}, "all methods": {"on_each_member's_sign": {"agree": 21, "disagree": 0}, "on_each_pair's_order": {"agree": 165, "disagree": 37, "too_close_to_tell": 8}}, "HSE06-D3(BJ) against r²SCAN+rVV10": {"on_each_member's_sign": {"agree": 21, "disagree": 0}, "on_each_pair's_order": {"agree": 196, "disagree": 8, "too_close_to_tell": 6}, "mean_difference": -0.331, "mean_absolute_difference_as_percent_of_the_mean_size": 7.4, "mean_absolute_difference_in_changes_between_members_as_percent_of_their_mean_size": 19.0}, "rev-vdW-DF2 against r²SCAN+rVV10": {"on_each_member's_sign": {"agree": 21, "disagree": 0}, "on_each_pair's_order": {"agree": 197, "disagree": 6, "too_close_to_tell": 7}, "mean_difference": -0.85, "mean_absolute_difference_as_percent_of_the_mean_size": 16.2, "mean_absolute_difference_in_changes_between_members_as_percent_of_their_mean_size": 18.1}, "ωB97M-V against r²SCAN+rVV10": {"on_each_member's_sign": {"agree": 21, "disagree": 0}, "on_each_pair's_order": {"agree": 203, "disagree": 1, "too_close_to_tell": 6}, "mean_difference": -0.08, "mean_absolute_difference_as_percent_of_the_mean_size": 2.3, "mean_absolute_difference_in_changes_between_members_as_percent_of_their_mean_size": 9.4}, "RPBE against r²SCAN+rVV10": {"on_each_member's_sign": {"agree": 21, "disagree": 0}, "on_each_pair's_order": {"agree": 170, "disagree": 34, "too_close_to_tell": 6}, "mean_difference": -2.9, "mean_absolute_difference_as_percent_of_the_mean_size": 55.2, "mean_absolute_difference_in_changes_between_members_as_percent_of_their_mean_size": 57.8}}}, {"quantity": "the energy of the whole removal from this site, in eV", "methods_and_checks": ["A model of a step in thermal atomic layer etching. Materials and reagents are varied systematically, so this pair needn't be a known or workable etch. Each value is the energy of its equation's right side less the left, so a large positive one is a very unfavourable step. What isn't in square brackets is a gas. Each gas is the one written molecule, though some would condense or form dimers, as those of Al and Ga do strongly. Plane-wave PAW DFT, with no zero-point terms. Learned potentials proposed the structures, r²SCAN+rVV10 converged them, and any other method is a single point on those. RPBE has no dispersion term, so can put a state that dispersion binds, as it does a large adsorbed molecule, far too high. This sort of step hasn't been checked against measurements on surfaces. With two or more ligands on the atom, one search alone can miss a far lower form. "], "members": [{"member": "GaF₃(01-12) at its fivefold site", "note": "[surface] + en → [vacancy] + GaF₃(en). In r²SCAN+rVV10 the vacancy can heal by 1.1 eV.", "r²SCAN+rVV10": 2.59, "HSE06-D3(BJ)": 2.22, "rev-vdW-DF2": 1.83, "RPBE": 0.85, "ωB97M-V": 2.49}, {"member": "HfF₄(100)", "note": "[surface] + en → [vacancy] + HfF₄(en).", "r²SCAN+rVV10": 1.62, "HSE06-D3(BJ)": 1.35, "rev-vdW-DF2": 0.91, "RPBE": -0.39, "ωB97M-V": 1.65}, {"member": "InF₃(01-12)", "note": "[surface] + en → [vacancy] + InF₃(en).", "r²SCAN+rVV10": 2.56, "HSE06-D3(BJ)": 2.27, "rev-vdW-DF2": 1.82, "RPBE": 0.94, "ωB97M-V": 2.46}, {"member": "LaF₃(0001)", "note": "[surface] + en → [vacancy] + LaF₃(en).", "r²SCAN+rVV10": 4.72, "HSE06-D3(BJ)": 4.29, "rev-vdW-DF2": 3.84, "RPBE": 1.93, "ωB97M-V": 4.87}, {"member": "LiF(100)", "note": "[surface] + en → [vacancy] + LiF(en).", "r²SCAN+rVV10": 2.78, "HSE06-D3(BJ)": 2.84, "rev-vdW-DF2": 2.5, "RPBE": 2.14, "ωB97M-V": 2.71}, {"member": "MgF₂(110)", "note": "[surface] + en → [vacancy] + MgF₂(en). In r²SCAN+rVV10 the vacancy can heal by 1.0 eV.", "r²SCAN+rVV10": 4.06, "HSE06-D3(BJ)": 3.87, "rev-vdW-DF2": 3.47, "RPBE": 2.71, "ωB97M-V": 3.88}, {"member": "ScF₃(100) at its fivefold site", "note": "[surface] + en → [vacancy] + ScF₃(en). In r²SCAN+rVV10 the vacancy can heal by 0.5 eV. Its own record lists a doubt.", "r²SCAN+rVV10": 2.83, "HSE06-D3(BJ)": 3.41, "rev-vdW-DF2": 2.75, "RPBE": 2.98, "ωB97M-V": 2.92}, {"member": "SnF₄(001)", "note": "[surface] + en → [vacancy] + SnF₄(en).", "r²SCAN+rVV10": 2.08, "HSE06-D3(BJ)": 1.78, "rev-vdW-DF2": 1.1, "RPBE": -0.1, "ωB97M-V": 1.94}, {"member": "SrF₂(111)", "note": "[surface] + en → [vacancy] + SrF₂(en).", "r²SCAN+rVV10": 5.35, "HSE06-D3(BJ)": 5.23, "rev-vdW-DF2": 4.87, "RPBE": 3.99, "ωB97M-V": 5.41}, {"member": "ZnF₂(110)", "note": "[surface] + en → [vacancy] + ZnF₂(en). In r²SCAN+rVV10 the vacancy can heal by 0.7 eV.", "r²SCAN+rVV10": 2.31, "HSE06-D3(BJ)": 1.99, "rev-vdW-DF2": 1.64, "RPBE": 0.76, "ωB97M-V": 2.21}, {"member": "fluorinated bixbyite In₂O₃(111), with 3.4 F per nm²", "note": "[surface] + en → [vacancy] + InF₃(en).", "r²SCAN+rVV10": 4.35, "HSE06-D3(BJ)": 4.03, "rev-vdW-DF2": 3.51, "RPBE": 2.32, "ωB97M-V": 4.47}, {"member": "fluorinated monoclinic HfO₂(-111), with 18.3 F per nm²", "note": "[surface] + en → [vacancy] + HfF₄(en). It starts from a rebuilt surface, 1.19 eV below the prepared one in r²SCAN+rVV10, in which the Hf atom has already come out onto the surface, 6.3 Å from its site, and has 6 F as neighbours. An O and an F have also traded sites 8 Å from that atom, which gives 0.2 eV of that gain. The whole face can rebuild to a lower form. Its own record lists a doubt.", "r²SCAN+rVV10": 0.75, "HSE06-D3(BJ)": 0.71, "rev-vdW-DF2": 0.4, "RPBE": -0.17, "ωB97M-V": 0.83}, {"member": "fluorinated wurtzite ZnO(10-10), with 11.9 F per nm²", "note": "[surface] + en → [vacancy] + ZnF₂(en). Around the vacancy, 1 of the surface's own O has changed site. That state's energy includes this, on which the methods can differ much. The whole face can rebuild to a lower form.", "r²SCAN+rVV10": 1.05, "HSE06-D3(BJ)": 0.99, "rev-vdW-DF2": 0.76, "RPBE": 0.34, "ωB97M-V": 1.04}, {"member": "fluorinated α-Al₂O₃(0001), with 10.2 F per nm²", "note": "[surface] + en → [vacancy] + AlF₃(en). It starts from a rebuilt surface, 0.97 eV below the prepared one in r²SCAN+rVV10, in which the Al atom has moved 5.5 Å and has 3 F and 3 O as neighbours. Its own record lists a doubt.", "r²SCAN+rVV10": 2.26, "HSE06-D3(BJ)": 2.2, "rev-vdW-DF2": 1.94, "RPBE": 1.33, "ωB97M-V": 2.2}, {"member": "fluorinated α-Al₂O₃(0001), with 15.3 F per nm²", "note": "[surface] + en → [vacancy] + AlF₃(en). Its own record lists a doubt.", "r²SCAN+rVV10": 2.66, "HSE06-D3(BJ)": 2.51, "rev-vdW-DF2": 2.06, "RPBE": 0.91, "ωB97M-V": 2.57}, {"member": "fluorinated β-Ga₂O₃(010), with 11.6 F per nm²", "note": "[surface] + en → [vacancy] + GaF₃(en). In r²SCAN+rVV10 the vacancy can heal by 1.2 eV. The whole face can rebuild to a lower form.", "r²SCAN+rVV10": 2.8, "HSE06-D3(BJ)": 2.34, "rev-vdW-DF2": 2.08, "RPBE": 0.78, "ωB97M-V": 2.85}, {"member": "α-AlF₃(01-12) at its fivefold site", "note": "[surface] + en → [vacancy] + AlF₃(en). In r²SCAN+rVV10 the vacancy can heal by 0.7 eV.", "r²SCAN+rVV10": 3.5, "HSE06-D3(BJ)": 3.14, "rev-vdW-DF2": 2.81, "RPBE": 1.7, "ωB97M-V": 3.36}, {"member": "α-AlF₃(01-12) at its sixfold site", "note": "[surface] + en → [vacancy] + AlF₃(en). In r²SCAN+rVV10 the vacancy can heal by 0.8 eV.", "r²SCAN+rVV10": 3.57, "HSE06-D3(BJ)": 3.21, "rev-vdW-DF2": 2.86, "RPBE": 1.79, "ωB97M-V": 3.42}, {"member": "α-AlF₃(01-12) with one added AlF₃ unit", "note": "[surface] + en → [vacancy] + AlF₃(en).", "r²SCAN+rVV10": 1.32, "HSE06-D3(BJ)": 1.1, "rev-vdW-DF2": 0.9, "RPBE": 0.28, "ωB97M-V": 1.22}, {"member": "β-ZrF₄(100)", "note": "[surface] + en → [vacancy] + ZrF₄(en).", "r²SCAN+rVV10": 1.55, "HSE06-D3(BJ)": 1.33, "rev-vdW-DF2": 0.88, "RPBE": -0.44, "ωB97M-V": 1.59}, {"member": "β-ZrF₄(100) with one added ZrF₄ unit", "note": "[surface] + en → [vacancy] + ZrF₄(en). It starts from a rebuilt surface, 0.06 eV below the prepared one in r²SCAN+rVV10, in which the Zr atom has 6 F as neighbours. HSE06-D3(BJ), rev-vdW-DF2 and above all RPBE put the prepared surface below the rebuilt one, which shifts their values wherever only one side is rebuilt.", "r²SCAN+rVV10": 0.19, "HSE06-D3(BJ)": -0.23, "rev-vdW-DF2": -0.47, "RPBE": -1.96, "ωB97M-V": 0.21}], "agreement": {"margin": 0.03, "all methods but RPBE": {"on_each_member's_sign": {"agree": 20, "disagree": 1}, "on_each_pair's_order": {"agree": 198, "disagree": 7, "too_close_to_tell": 5}}, "all methods": {"on_each_member's_sign": {"agree": 16, "disagree": 5}, "on_each_pair's_order": {"agree": 176, "disagree": 29, "too_close_to_tell": 5}}, "HSE06-D3(BJ) against r²SCAN+rVV10": {"on_each_member's_sign": {"agree": 20, "disagree": 1}, "on_each_pair's_order": {"agree": 201, "disagree": 4, "too_close_to_tell": 5}, "mean_difference": -0.206, "mean_absolute_difference_as_percent_of_the_mean_size": 10.2, "mean_absolute_difference_in_changes_between_members_as_percent_of_their_mean_size": 15.2}, "rev-vdW-DF2 against r²SCAN+rVV10": {"on_each_member's_sign": {"agree": 20, "disagree": 1}, "on_each_pair's_order": {"agree": 200, "disagree": 3, "too_close_to_tell": 7}, "mean_difference": -0.592, "mean_absolute_difference_as_percent_of_the_mean_size": 22.7, "mean_absolute_difference_in_changes_between_members_as_percent_of_their_mean_size": 17.0}, "ωB97M-V against r²SCAN+rVV10": {"on_each_member's_sign": {"agree": 21, "disagree": 0}, "on_each_pair's_order": {"agree": 206, "disagree": 0, "too_close_to_tell": 4}, "mean_difference": -0.0286, "mean_absolute_difference_as_percent_of_the_mean_size": 3.4, "mean_absolute_difference_in_changes_between_members_as_percent_of_their_mean_size": 7.5}, "RPBE against r²SCAN+rVV10": {"on_each_member's_sign": {"agree": 16, "disagree": 5}, "on_each_pair's_order": {"agree": 177, "disagree": 28, "too_close_to_tell": 5}, "mean_difference": -1.53, "mean_absolute_difference_as_percent_of_the_mean_size": 59.2, "mean_absolute_difference_in_changes_between_members_as_percent_of_their_mean_size": 49.0}}}, {"quantity": "the energy of the whole removal from the bulk crystal, in eV", "methods_and_checks": ["A model of a step in thermal atomic layer etching. Materials and reagents are varied systematically, so this pair needn't be a known or workable etch. Each value is the energy of its equation's right side less the left, so a large positive one is a very unfavourable step. What isn't in square brackets is a gas. Each gas is the one written molecule, though some would condense or form dimers, as those of Al and Ga do strongly. Plane-wave PAW DFT, with no zero-point terms. Learned potentials proposed the structures, r²SCAN+rVV10 converged them, and any other method is a single point on those. RPBE has no dispersion term, so can put a state that dispersion binds, as it does a large adsorbed molecule, far too high. This sort of step hasn't been checked against measurements on surfaces. With two or more ligands on the atom, one search alone can miss a far lower form. "], "members": [{"member": "GaF₃(01-12) at its fivefold site", "note": "[Ga's share of the crystal] + en → GaF₃(en). It doesn't depend on the face.", "r²SCAN+rVV10": 0.76, "HSE06-D3(BJ)": 0.52, "rev-vdW-DF2": 0.32, "RPBE": -0.29, "ωB97M-V": 0.69}, {"member": "HfF₄(100)", "note": "[Hf's share of the crystal] + en → HfF₄(en). It doesn't depend on the face.", "r²SCAN+rVV10": 0.7, "HSE06-D3(BJ)": 0.51, "rev-vdW-DF2": 0.19, "RPBE": -0.71, "ωB97M-V": 0.74}, {"member": "InF₃(01-12)", "note": "[In's share of the crystal] + en → InF₃(en). It doesn't depend on the face.", "r²SCAN+rVV10": 1.37, "HSE06-D3(BJ)": 1.19, "rev-vdW-DF2": 0.91, "RPBE": 0.39, "ωB97M-V": 1.29}, {"member": "LaF₃(0001)", "note": "[La's share of the crystal] + en → LaF₃(en). It doesn't depend on the face.", "r²SCAN+rVV10": 2.99, "HSE06-D3(BJ)": 2.83, "rev-vdW-DF2": 2.45, "RPBE": 1.26, "ωB97M-V": 3.1}, {"member": "LiF(100)", "note": "[Li's share of the crystal] + en → LiF(en). It doesn't depend on the face.", "r²SCAN+rVV10": 1.62, "HSE06-D3(BJ)": 1.74, "rev-vdW-DF2": 1.44, "RPBE": 1.22, "ωB97M-V": 1.57}, {"member": "MgF₂(110)", "note": "[Mg's share of the crystal] + en → MgF₂(en). It doesn't depend on the face.", "r²SCAN+rVV10": 2.22, "HSE06-D3(BJ)": 2.15, "rev-vdW-DF2": 1.87, "RPBE": 1.38, "ωB97M-V": 2.11}, {"member": "ScF₃(100) at its fivefold site", "note": "[Sc's share of the crystal] + en → ScF₃(en). It doesn't depend on the face. Its own record lists a doubt.", "r²SCAN+rVV10": 1.56, "HSE06-D3(BJ)": 1.58, "rev-vdW-DF2": 1.24, "RPBE": 0.89, "ωB97M-V": 1.61}, {"member": "SnF₄(001)", "note": "[Sn's share of the crystal] + en → SnF₄(en). It doesn't depend on the face.", "r²SCAN+rVV10": -0.35, "HSE06-D3(BJ)": -0.52, "rev-vdW-DF2": -0.71, "RPBE": -1.28, "ωB97M-V": -0.4}, {"member": "SrF₂(111)", "note": "[Sr's share of the crystal] + en → SrF₂(en). It doesn't depend on the face.", "r²SCAN+rVV10": 3.19, "HSE06-D3(BJ)": 3.16, "rev-vdW-DF2": 2.85, "RPBE": 2.23, "ωB97M-V": 3.17}, {"member": "ZnF₂(110)", "note": "[Zn's share of the crystal] + en → ZnF₂(en). It doesn't depend on the face.", "r²SCAN+rVV10": 1.13, "HSE06-D3(BJ)": 0.98, "rev-vdW-DF2": 0.71, "RPBE": 0.21, "ωB97M-V": 1.09}, {"member": "α-AlF₃(01-12) at its fivefold site", "note": "[Al's share of the crystal] + en → AlF₃(en). It doesn't depend on the face.", "r²SCAN+rVV10": 1.24, "HSE06-D3(BJ)": 1.05, "rev-vdW-DF2": 0.88, "RPBE": 0.28, "ωB97M-V": 1.15}, {"member": "α-AlF₃(01-12) at its sixfold site", "note": "[Al's share of the crystal] + en → AlF₃(en). It doesn't depend on the face.", "r²SCAN+rVV10": 1.24, "HSE06-D3(BJ)": 1.05, "rev-vdW-DF2": 0.88, "RPBE": 0.28, "ωB97M-V": 1.15}, {"member": "α-AlF₃(01-12) with one added AlF₃ unit", "note": "[Al's share of the crystal] + en → AlF₃(en). It doesn't depend on the face.", "r²SCAN+rVV10": 1.24, "HSE06-D3(BJ)": 1.05, "rev-vdW-DF2": 0.88, "RPBE": 0.28, "ωB97M-V": 1.15}, {"member": "β-ZrF₄(100)", "note": "[Zr's share of the crystal] + en → ZrF₄(en). It doesn't depend on the face.", "r²SCAN+rVV10": 0.69, "HSE06-D3(BJ)": 0.52, "rev-vdW-DF2": 0.2, "RPBE": -0.72, "ωB97M-V": 0.71}, {"member": "β-ZrF₄(100) with one added ZrF₄ unit", "note": "[Zr's share of the crystal] + en → ZrF₄(en). It doesn't depend on the face.", "r²SCAN+rVV10": 0.69, "HSE06-D3(BJ)": 0.52, "rev-vdW-DF2": 0.2, "RPBE": -0.72, "ωB97M-V": 0.71}], "agreement": {"margin": 0.03, "all methods but RPBE": {"on_each_member's_sign": {"agree": 15, "disagree": 0}, "on_each_pair's_order": {"agree": 92, "disagree": 2, "too_close_to_tell": 11}}, "all methods": {"on_each_member's_sign": {"agree": 11, "disagree": 4}, "on_each_pair's_order": {"agree": 91, "disagree": 3, "too_close_to_tell": 11}}, "HSE06-D3(BJ) against r²SCAN+rVV10": {"on_each_member's_sign": {"agree": 15, "disagree": 0}, "on_each_pair's_order": {"agree": 96, "disagree": 0, "too_close_to_tell": 9}, "mean_difference": -0.131, "mean_absolute_difference_as_percent_of_the_mean_size": 10.7, "mean_absolute_difference_in_changes_between_members_as_percent_of_their_mean_size": 9.9}, "rev-vdW-DF2 against r²SCAN+rVV10": {"on_each_member's_sign": {"agree": 15, "disagree": 0}, "on_each_pair's_order": {"agree": 96, "disagree": 0, "too_close_to_tell": 9}, "mean_difference": -0.399, "mean_absolute_difference_as_percent_of_the_mean_size": 28.5, "mean_absolute_difference_in_changes_between_members_as_percent_of_their_mean_size": 10.4}, "ωB97M-V against r²SCAN+rVV10": {"on_each_member's_sign": {"agree": 15, "disagree": 0}, "on_each_pair's_order": {"agree": 95, "disagree": 2, "too_close_to_tell": 8}, "mean_difference": -0.03, "mean_absolute_difference_as_percent_of_the_mean_size": 4.4, "mean_absolute_difference_in_changes_between_members_as_percent_of_their_mean_size": 7.3}, "RPBE against r²SCAN+rVV10": {"on_each_member's_sign": {"agree": 11, "disagree": 4}, "on_each_pair's_order": {"agree": 98, "disagree": 1, "too_close_to_tell": 6}, "mean_difference": -1.04, "mean_absolute_difference_as_percent_of_the_mean_size": 74.3, "mean_absolute_difference_in_changes_between_members_as_percent_of_their_mean_size": 35.9}}}]}